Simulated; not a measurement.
{"formula": "Sc2ZnGa3", "space_group": "P3m1", "property": "Bader charges", "method": {"name": "r²SCAN, with Bader's analysis of the density", "program": "our DFT code", "known_error": "In our tests on over 100 crystals, our DFT code's and VASP's mean charges of an element differed by 0.01 e in the median, and by about 0.3 e at most, in perchlorates, where our DFT code's match a calculation with all the electrons."}, "notes": ["Sites are numbered by element in the order of the structure's list, and are given only where an element's atoms differ by 0.05 e or more.", "A Bader charge is not an oxidation state: in a salt it's usually smaller, and in an alloy it also counts how the atoms share the space.", "Our own script averages the atoms' charges, and gives any maximum of the density on a bond between two like atoms of a non-metal or metalloid to those atoms.", "Electrons between the atoms, as in an electride, count as an atom's unless the density has a maximum there."], "caution": "The crystal's structure or ground state is in some doubt; see the notes after the results.", "values": {"mean_charges_e": {"Sc": 1.44, "Zn": -0.56, "Ga": -0.77}, "charges_of_unlike_sites_e": {"Ga1": -0.75, "Ga2": -0.85, "Ga3": -0.71}, "mean_basin_volumes_Å3": {"Sc": 12.0, "Zn": 18.1, "Ga": 20.8}}, "structure": {"cell": {"a": 4.287, "c": 6.563}, "sites": [["Sc", "1a", 0, 0, 0], ["Sc", "1a", 0, 0, 0.4913], ["Zn", "1b", "1/3", "2/3", 0.2126], ["Ga", "1b", "1/3", "2/3", 0.7825], ["Ga", "1c", "2/3", "1/3", 0.2702], ["Ga", "1c", "2/3", "1/3", 0.7104]], "relaxed_in": "r²SCAN", "starting_structure": "a guess, made by putting other elements into another crystal's structure, and relaxing or resizing it with learned potentials"}, "ground_state": {"method": "r²SCAN", "program": "our DFT code", "energy_above_hull_meV_per_atom": 1, "magnetic_order": "none"}, "notes_on_the_results": {"notes": ["The remaining notes are on the crystal's structure and ground state.", "Learned potentials relaxed some other structures of this formula and put them higher, and DFT didn't calculate them, so one may still be lower."]}, "run_times": {"this_property": ["Our DFT code, r²SCAN single point with Bader charges (6 atoms, 972 k-points): 21 s on 4 vCPUs (AMD EPYC)."]}}